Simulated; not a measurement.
{"reaction": "MoOCl4 + CH3CH(CH3)OH → MoO(CH3CH(CH3)O)Cl3 + HCl", "what": "Protolysis in the gas: the CH3CH(CH3)O of CH3CH(CH3)OH takes the place of Cl on Mo, and that leaves with its H.", "abbreviations": {"CH3CH(CH3)O": "isopropoxide"}, "about": "One reaction of two uncharged molecules in the gas. The first is a precursor for atomic layer or chemical vapour deposition, a fragment of one or the product of its earlier exchanges, and the other a co-reactant, etchant, by-product or radical that it may meet. Such reactions run where doses overlap, and are only analogues of those on a surface. The reaction was listed by rule, so the same pair may react faster in another way, and its molecules may never have been made. Each is taken as a monomer, though some, such as BH3 and many of Al's, dimerise. Formulas show which atoms are joined, and no multiple bonds.", "method": {"program": "PySCF 2.15.1, in Gaussian basis sets with density fitting. Elements beyond Kr have scalar-relativistic core potentials, and lighter ones no relativity.", "search": "The learned potential OrbMol-v2 searched each molecule's shapes, conformers and spins. It sought the path from random guesses with the bonds half made, and by drawing the free molecules together, and followed each saddle down on both sides. Isomers of one complex are taken to interconvert freely.", "structures": "The lowest few forms of each molecule and the lowest path's saddles were relaxed in ωB97X-D3(BJ), in def2-TZVP with def2-SVP on C and H. So were that path's intermediates, and the reactants' complex and the deepest one where the potential binds them by over 34 kJ/mol, in one whole spin. That functional also gave the harmonic vibrations (by finite differences), the dipoles, the Mayer bond orders and the Hirshfeld charges, whose free atoms are spherical, spin-restricted Hartree–Fock ones.", "energies": "Single points on those structures in def2-TZVPD, with no counterpoise correction. ωB97M-V is the main method, and each molecule has the spin that is lowest in it. Open shells are unrestricted, and so is a singlet saddle, pair's complex or molecule with a partly filled d shell, where ωB97X-D3(BJ) finds that lower. Those states were tested for stability only in that functional, from which the others start. The d⁰ molecules of Cr, Ru and Os were tested too, unless a doubt says otherwise, but are taken as open shells only where all four functionals prefer that by 8 kJ/mol or more, since exact exchange favours it. Other singlet molecules are restricted and untested. r²SCAN has no exact exchange, and usually puts barriers too low. Spin–orbit coupling is left out, but for the levels of free O, OH and halogen atoms, which are from separate first-order PBE0 runs in our DFT code.", "CCSD(T)": "On restricted Hartree–Fock orbitals with a frozen core, in def2-TZVPP, plus MP2's change on going to def2-QZVPP. It isn't extrapolated to a complete basis. Transition metals' outer s and p shells, and the d shells of Ga to Br and In to I, are correlated in these valence bases with no counterpoise correction, which overbinds their saddles and complexes (by up to 26 kJ/mol, or 39%, in a few tests in MP2).", "thermal_terms": "Ideal gases at 1 bar, of rigid rotors with unscaled harmonic vibrations, each in one conformer. The entropy of modes under about 100 cm⁻¹ is damped by Grimme's formula. All the methods share these terms.", "rates": "Transition-state theory from the free reactants over each saddle, with Eckart's tunnelling. That is in series with their meeting, as hard spheres 5 Å across, and with the products' parting, by detailed balance with such a meeting (or for a single product, with its falling apart at kT/h). They're forward rates, in the limit of high pressure, with any complex in a steady state. An error of 10 kJ/mol changes one eightfold at 300 °C. The shared entropies' error can be tenfold too, and isn't in the spread."}, "known_errors": ["Against measurements on small molecules, ωB97M-V missed three of our five marks. Its reaction enthalpies are off by 7 kJ/mol on average (8%) in 27 cases with no transition metal, which passed, and by 20 (24%) in 14 with one, which missed. Its 16 rates of abstraction are off threefold on average, which passed. Its 12 other rates are off twentyfold, and their changes between like cases by 106%, which missed. The worst are its only two of transition metals: Ti(NMe2)4 with NH3 is ten million times too slow, for no known reason, and Fe(CO)4 with H2, which changes spin, 20,000 times too fast. Its 20 activation energies are off by 7 kJ/mol (42%), which missed. In that order CCSD(T), which lacks that Ti case, is off by 6%, 16%, elevenfold, eightfold and 21%. Four more cases have no calculated rate. Nearly all the rates are of silanes and germanes, and none is of Mo, W, Ru, Rh or Ir, nor of an exchange between centres, a silylation, an addition to an oxo or a transfer of O.", "In 47 random cases with a rate, most of them small, a separate search from other random starts gave one over ten times higher in 1 (2%), by 300,000 times, and over ten times lower in 2.", "DFT refines only the potential's lowest saddle for a stage, unless that fails. "], "molecules": {"MoOCl4": {"spin": "singlet", "reacting_bonds": ["Mo–Cl 2.27 Å, order 1.09"], "charges_e": ["Mo +0.82"], "dipole_D": 0.01, "symmetry_number": 4}, "CH3CH(CH3)OH": {"spin": "singlet", "reacting_bonds": ["H–O 0.96 Å, order 0.98"], "dipole_D": 1.7, "symmetry_number": 1}, "MoO(CH3CH(CH3)O)Cl3": {"spin": "singlet", "reacting_bonds": ["Mo–O 1.81 Å, order 1.14"], "charges_e": ["Mo +0.85"], "dipole_D": 4.71, "symmetry_number": 1}, "HCl": {"spin": "singlet", "reacting_bonds": ["H–Cl 1.28 Å, order 0.99"], "dipole_D": 1.26, "symmetry_number": 1}}, "reaction_enthalpy_at_298_K_kJ_mol": {"ωB97M-V": -47.3, "PW6B95-D3(BJ)": -39.5, "PBE0-D3(BJ)": -38.6, "r²SCAN-D4": -41.7, "CCSD(T)": -49.2, "range": "10.6 kJ/mol, 25% of their mean size", "signs": "agree"}, "of_which_zero_point_kJ_mol": -9.6, "reaction_entropy_at_298_K_J_mol_K": -27.1, "ωB97M-V_reaction_free_energy_at_1_bar_kJ_mol": {"100 °C": -36.6, "200 °C": -33.1, "300 °C": -29.7, "400 °C": -26.3}, "paths": [{"whole_spin": "singlet", "tries": 176, "path": "The lowest found. A lower one may exist.", "stages": [{"saddle_between": "the reactants' complex and the products' complex, by descents in DFT", "imaginary_mode_cm-1": "859i", "enthalpy_over_the_free_reactants_at_298_K_kJ_mol": {"ωB97M-V": -6.7, "PW6B95-D3(BJ)": -2.9, "PBE0-D3(BJ)": -9.2, "r²SCAN-D4": -18.4, "range": "15.5 kJ/mol, 167% of their mean size", "signs": "agree"}, "of_which_zero_point_kJ_mol": -9.0, "entropy_at_298_K_J_mol_K": -181.3, "parting": ["Mo–Cl 2.80 Å, order 0.49", "H–O 1.25 Å, order 0.36"], "forming": ["Mo–O 1.99 Å, order 0.66", "H–Cl 1.51 Å, order 0.57"], "charge_on_the_first_reactants_atoms_e": -0.1, "structure_Å": "Mo 0.00 0.00 0.00; Cl 1.12 1.04 1.67; Cl 1.79 0.09 -1.36; Cl -1.35 -0.43 -1.81; Cl -0.59 2.65 -0.70; O 0.03 -1.52 0.58; C -3.07 -1.14 1.41; H -2.62 -1.16 2.42; H -4.11 -1.48 1.49; H -2.53 -1.86 0.77; C -3.03 0.26 0.83; H -3.35 0.24 -0.22; C -3.84 1.27 1.62; H -3.75 2.28 1.18; H -3.51 1.31 2.67; H -4.91 0.99 1.59; O -1.66 0.74 0.82; H -1.45 1.82 0.23"}], "lowest_complexes_found": [{"what": "the reactants' complex", "enthalpy_over_the_free_reactants_at_298_K_kJ_mol": {"ωB97M-V": -74.8, "PW6B95-D3(BJ)": -70.3, "PBE0-D3(BJ)": -67.2, "r²SCAN-D4": -68.4, "range": "7.6 kJ/mol, 11% of their mean size", "signs": "agree"}, "entropy_at_298_K_J_mol_K": -161.7, "parting": ["Mo–Cl 2.30 Å, order 1.05", "H–O 0.97 Å, order 0.94"], "forming": ["Mo–O 2.37 Å, order 0.22", "H–Cl 2.77 Å, order 0.00"], "charge_on_the_first_reactants_atoms_e": -0.15}]}], "rates": {"°C": [100, 200, 300, 400], "log10_rate_constant_cm3_per_molecule_and_s": {"ωB97M-V": [-15.0, -15.1, -15.1, -15.1], "PW6B95-D3(BJ)": [-15.6, -15.5, -15.5, -15.4], "PBE0-D3(BJ)": [-14.7, -14.8, -14.9, -14.9], "r²SCAN-D4": [-13.4, -13.8, -14.1, -14.2], "range": [2.2, 1.7, 1.4, 1.2]}, "ωB97M-V_log10_chance_per_collision": [-5.5, -5.7, -5.7, -5.8], "ωB97M-V_limited_at_300_°C_by": "a saddle", "ωB97M-V_tunnelling_factor_at_the_highest_saddle": [1.0, 1.0, 1.0, 1.0]}, "run_times": ["search over shapes, conformers and spins, with the learned potential OrbMol-v2, 4 runs (2 to 16 atoms): 10 to 69 s each on 4 vCPUs (AMD EPYC, Intel Xeon).", "ωB97X-D3(BJ) relaxations and vibrations, and single points in four functionals, in PySCF, 2 runs (6 to 16 atoms): 326 to 1,762 s each on 8 vCPUs (AMD EPYC).", "ωB97X-D3(BJ) relaxations and vibrations, and single points in four functionals, in PySCF, 2 runs (2 to 12 atoms): 8 to 201 s each on 4 vCPUs (AMD EPYC).", "search for a reaction's path, with the learned potential OrbMol-v2, 2 runs (18 atoms): 356 to 475 s each on 16 vCPUs (AMD EPYC, Intel Xeon).", "ωB97X-D3(BJ) saddle search and vibrations, and single points in four functionals, in PySCF (18 atoms): 4,281 s on 16 vCPUs (Intel Xeon).", "ωB97X-D3(BJ) relaxation of a complex, its vibrations, and single points in four functionals, in PySCF (18 atoms): 2,157 s on 16 vCPUs (AMD EPYC).", "CCSD(T) in a triple-zeta basis, and MP2 in that and a quadruple-zeta one, in PySCF, 2 runs (6 to 12 atoms): 253 to 504 s each on 8 vCPUs (AMD EPYC, Intel Xeon).", "CCSD(T) in a triple-zeta basis, and MP2 in that and a quadruple-zeta one, in PySCF (16 atoms): 7,821 s on 32 vCPUs (AMD EPYC).", "CCSD(T) in a triple-zeta basis, and MP2 in that and a quadruple-zeta one, in PySCF (2 atoms): 4 s on 4 vCPUs (AMD EPYC)."]}